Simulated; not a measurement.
{"formula": "SrRh2InSi", "space_group": "P4/nmm", "property": "plasma frequency and Fermi velocity", "method": {"name": "r²SCAN", "program": "The DFT code and BoltzTraP2 26.3.1", "known_error": "In our tests on 28 metals, its plasma frequencies missed the measured ones by 13% in the median and were mostly too high, most of all in the magnets Fe and FeSn, at 1.7 and 2.6 times the measured."}, "notes": ["BoltzTraP2 interpolated the bands from 115 irreducible k-points. The sums over the Fermi surface are at 300 K, without spin–orbit coupling. The plasma frequency is Drude's, unscreened. All electrons are taken to have one mean free path λ, which isn't calculated. Correlations that make electrons heavier are left out."], "values": {"plasma_frequency_eV": 4.21, "rms_fermi_velocity_1e5_m_per_s": 5.83, "resistivity_times_mean_free_path_1e-16_ohm_m2": 17.5, "lowest_plasma_frequency_eV": 4.13, "highest_plasma_frequency_eV": 4.25, "resistivity_times_mean_free_path_along_best_axis_1e-16_ohm_m2": 15.9, "resistivity_times_mean_free_path_along_worst_axis_1e-16_ohm_m2": 21.8}, "structure": {"origin_choice": 2, "cell": {"a": 4.284, "c": 10.577}, "sites": [["Sr", "2c", 0.25, 0.25, 0.237], ["Rh", "2a", 0.75, 0.25, 0], ["Rh", "2c", 0.25, 0.25, 0.6648], ["In", "2b", 0.75, 0.25, 0.5], ["Si", "2c", 0.25, 0.25, 0.8903]], "relaxed_in": "r²SCAN", "starting_structure": "a guess, made by putting other elements into another crystal's structure, and relaxing or resizing it with learned potentials"}, "ground_state": {"method": "r²SCAN", "program": "dft", "energy_above_hull_meV_per_atom": 14, "magnetic_order": "none"}, "notes_on_the_results": {"notes": ["The plasma frequency is 4.25 eV in the ab plane and 4.13 along c, with a root mean square of 4.21. On their own k-mesh, these sums have 0.39 states per eV and atom at the Fermi level.", "The resistivity times λ is 15.9 × 10⁻¹⁶ Ω m² in the ab plane and 21.8 along c, with a harmonic mean of 17.5."]}, "run_times": {"this_property": ["r²SCAN single point with band energies (10 atoms, 256 k-points, bands at 50 k-points): 16 s on 4 vCPUs (AMD EPYC).", "r²SCAN single point with band energies, 2 runs (10 atoms, 256 k-points): 14 s (bands at 115 k-points) and 15 s (bands at 320 k-points) on 16 vCPUs (AMD EPYC).", "BoltzTraP2, band interpolation and Boltzmann transport, 2 runs (10 atoms, 11 bands): 5 s (50 irreducible k-points) and 5 s (115 irreducible k-points) on 4 vCPUs (Intel Xeon).", "Together these used 9.5 vCPU-minutes."]}}